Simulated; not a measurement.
{"formula": "Y2GeSi", "space_group": "Pmc2_1", "property": "orbital make-up of the electronic states", "method": {"name": "r²SCAN, with Löwdin's projections of the states", "program": "our DFT code", "known_error": "In our tests on 61 crystals, our DFT code and VASP agreed within 0.05 eV on a centre and 1 point on a share nine times in ten, but another choice of orbitals often changes a share by 10 to 60% of itself, and typically moves a centre by 0.1 eV, or by 0.3 for an early metal's d and 0.7 for a metal's p."}, "notes": ["Our DFT code projects the states on free atoms' orbitals, made orthogonal by Löwdin's method, and our own script averages over energy, so counts and shares are approximate.", "A shell's centre is the mean energy of the middle 80% of its filled states, over all its element's atoms, and its marks are the means around their 10% and 90% points. Its count includes its share of the bonds, so a formally empty shell has one too.", "Energies are from the Fermi level, and states are counted down to −17 eV. A shell may have gaps between its marks, so its centre is a mean and needn't be a level. Weight in a distant band can pull a mark far out, and the centre too.", "Densities of states are of both spins, and are converged to about 5%, except beside narrow peaks and in dips. Those at the Fermi level are averaged over about 0.1 eV, so beside a steep edge they take in its tail.", "The rest of the states lies in shells that aren't named, such as most elements' outer s, or in no orbital, as between the atoms. Most metals' empty p shells aren't projected on, so their neighbours' counts and shares take in part of that weight.", "The d shell of Y is wide enough to take in part of the neighbours' states, so its weight in the filled states and at the Fermi level can be too high."], "values": {"filled_shells": {"Y 4d": {"electrons_per_atom": 2.2, "centre_eV": -2.11, "lower_mark_eV": -6.9, "upper_mark_eV": -0.3}, "Ge 4s": {"electrons_per_atom": 1.3, "centre_eV": -9.01, "lower_mark_eV": -10.7, "upper_mark_eV": -5.5}, "Ge 4p": {"electrons_per_atom": 3.0, "centre_eV": -3.01, "lower_mark_eV": -6.2, "upper_mark_eV": -1.3}, "Si 3p": {"electrons_per_atom": 2.9, "centre_eV": -2.88, "lower_mark_eV": -6.2, "upper_mark_eV": -1.3}}, "states_at_the_fermi_level_per_eV_per_atom": 0.43, "mean_states_per_eV_per_atom_in_ranges_from_the_fermi_level": {"−1.5 to 0 eV": 0.44, "−0.3 to 0 eV": 0.43, "0 to 0.3 eV": 0.46, "0 to 1.5 eV": 0.45}, "shares_at_the_fermi_level_percent": {"Y 4d": 75, "Si 3p": 9, "Ge 4p": 9, "Ge 4s": 1, "the rest": 7}, "states_at_the_fermi_level_per_eV_per_atom_of_its_element": {"Y 4d": 0.64, "Ge 4s": 0.011, "Ge 4p": 0.15, "Si 3p": 0.15}}, "structure": {"cell": {"a": 3.886, "b": 5.743, "c": 7.954}, "sites": [["Y", "2a", 0, 0.1313, 0], ["Y", "2b", 0.5, 0.3642, 0.3595], ["Ge", "2a", 0, 0.3848, 0.641], ["Si", "2b", 0.5, 0.1149, 0.7201]], "relaxed_in": "r²SCAN", "starting_structure": "a guess, made by putting other elements into another crystal's structure, and relaxing or resizing it with learned potentials"}, "ground_state": {"method": "r²SCAN", "program": "our DFT code", "energy_above_hull_meV_per_atom": 7, "magnetic_order": "none"}, "notes_on_the_results": {"notes": ["Within 1.5 eV of the Fermi level the density of states, per eV and atom and averaged over about 0.1 eV, is highest (0.81) at −0.65 eV. It stays above half of that from −0.93 to +0.53 eV. Within 1.5 eV of the Fermi level it is lowest (0.23) at −1.25 eV."]}, "run_times": {"this_property": ["Our DFT code, r²SCAN single point with density of states (8 atoms, 270 k-points, 1,836-point k-mesh for the density of states): 38 s on 16 vCPUs (Intel Xeon)."]}}